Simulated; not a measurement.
{"series": "Adsorption of compounds of Al on Si(100)-(2×1), with one Cl on each dimer atom", "what_changes": "the ligands", "about": "These values are gathered from the members' own records, and the series may have further members that aren't given here. A pair of members is compared in the methods that have both. The methods disagree on it if two put it in opposite orders, each by more than any stated margin, and it's otherwise too close to tell if one is within that margin. Signs are counted likewise. A percentage is null where the mean size is within the margin. Agreement between methods doesn't show that they're right.", "quantities": [{"quantity": "adsorption energy, in eV", "methods_and_checks": ["Plane-wave PAW DFT, with one adsorbate in a periodic slab's cell. A learned potential proposed the poses, r²SCAN+rVV10 relaxed the best, and the other functionals took its lowest structure, which they relaxed again on metals and left as it was elsewhere, so another form may be lower in them. Each value is for the lowest structure found in which the adsorbate stays whole, counted from the clean slab and the free adsorbate, and is negative for binding. A member that reacted in every start, or in effect in its lowest structure, is missing. Reactions weren't searched for and no barrier was calculated, so a member with no remark on a lower product may be only metastable too. Members can also differ in their cell, as each one's coverage shows, and unlike surfaces in their slab's thickness and in how fully they're ended."], "members": [{"member": "AlCl3", "note": "0.8 per nm²; Al bonded to the surface's Cl at 2.56 Å; counted from the monomer, though its vapour can be largely dimers; its class is unchecked against measurements", "r²SCAN+rVV10": -0.48, "rev-vdW-DF2": -0.41, "RPBE-D3": -0.33, "HSE06-D3": -0.57, "ωB97M-V": -0.5}, {"member": "AlMeCl2", "note": "0.8 per nm²; Al partly bonded to the surface's Cl at 2.69 Å; counted from the monomer, though its vapour can be largely dimers; the search also met a lower product of a reaction, at -1.06 eV in r²SCAN+rVV10; its class is unchecked against measurements", "r²SCAN+rVV10": -0.43, "rev-vdW-DF2": -0.38, "RPBE-D3": -0.31, "HSE06-D3": -0.51, "ωB97M-V": -0.46}, {"member": "AlHMe2", "note": "0.8 per nm²; Al bonded to the surface's Cl at 2.53 Å; counted from the monomer, though its vapour can be largely dimers; the search also met a lower product of a reaction, at -1.43 eV in r²SCAN+rVV10; its class is unchecked against measurements", "r²SCAN+rVV10": -0.43, "rev-vdW-DF2": -0.36, "RPBE-D3": -0.24, "HSE06-D3": -0.49, "ωB97M-V": -0.5}, {"member": "AlMe2Cl", "note": "0.8 per nm²; Al partly bonded to the surface's Cl at 2.84 Å; counted from the monomer, though its vapour can be largely dimers; the search also met a lower product of a reaction, at -1.24 eV in r²SCAN+rVV10; its class is unchecked against measurements", "r²SCAN+rVV10": -0.4, "rev-vdW-DF2": -0.36, "RPBE-D3": -0.31, "HSE06-D3": -0.46, "ωB97M-V": -0.44}, {"member": "AlMe3", "note": "0.8 per nm²; no bond to the surface; counted from the monomer, though its vapour can be largely dimers; the search also met a lower product of a reaction, at -1.43 eV in r²SCAN+rVV10; its class is unchecked against measurements", "r²SCAN+rVV10": -0.38, "rev-vdW-DF2": -0.34, "RPBE-D3": -0.31, "HSE06-D3": -0.43, "ωB97M-V": -0.42}, {"member": "AlMe2(OiPr)", "note": "0.8 per nm²; no bond to the surface; counted from the monomer, though its vapour can be largely dimers; the search also met a lower product of a reaction, at -1.47 eV in r²SCAN+rVV10; its class is unchecked against measurements", "r²SCAN+rVV10": -0.48, "rev-vdW-DF2": -0.42, "RPBE-D3": -0.41, "HSE06-D3": -0.52, "ωB97M-V": -0.53}, {"member": "AlEt3", "note": "0.8 per nm²; Al partly bonded to the surface's Cl at 2.91 Å; counted from the monomer, though its vapour can be largely dimers; the search also met a lower product of a reaction, at -1.70 eV in r²SCAN+rVV10; its class is unchecked against measurements", "r²SCAN+rVV10": -0.56, "rev-vdW-DF2": -0.51, "RPBE-D3": -0.47, "HSE06-D3": -0.6, "ωB97M-V": -0.63}, {"member": "Al(NMe2)3", "note": "0.8 per nm²; no bond to the surface; counted from the monomer, though its vapour can be largely dimers; the search also met a lower product of a reaction, at -0.95 eV in r²SCAN+rVV10; its class is unchecked against measurements; its own record has a doubt", "r²SCAN+rVV10": -0.57, "rev-vdW-DF2": -0.54, "RPBE-D3": -0.53, "HSE06-D3": -0.61}], "agreement": {"margin": 0.05, "all methods": {"on_each_member's_sign": {"agree": 8, "disagree": 0}, "on_each_pair's_order": {"agree": 12, "disagree": 2, "too_close_to_tell": 14}}, "rev-vdW-DF2 against r²SCAN+rVV10": {"on_each_member's_sign": {"agree": 8, "disagree": 0}, "on_each_pair's_order": {"agree": 15, "disagree": 0, "too_close_to_tell": 13}, "mean_difference": 0.0512, "mean_absolute_difference_as_percent_of_the_mean_size": 11.0, "mean_absolute_difference_in_changes_between_members_as_percent_of_their_mean_size": 21.0}, "RPBE-D3 against r²SCAN+rVV10": {"on_each_member's_sign": {"agree": 8, "disagree": 0}, "on_each_pair's_order": {"agree": 14, "disagree": 0, "too_close_to_tell": 14}, "mean_difference": 0.103, "mean_absolute_difference_as_percent_of_the_mean_size": 22.0, "mean_absolute_difference_in_changes_between_members_as_percent_of_their_mean_size": 68.7}, "HSE06-D3 against r²SCAN+rVV10": {"on_each_member's_sign": {"agree": 8, "disagree": 0}, "on_each_pair's_order": {"agree": 14, "disagree": 0, "too_close_to_tell": 14}, "mean_difference": -0.0575, "mean_absolute_difference_as_percent_of_the_mean_size": 12.3, "mean_absolute_difference_in_changes_between_members_as_percent_of_their_mean_size": 26.6}, "ωB97M-V against r²SCAN+rVV10": {"on_each_member's_sign": {"agree": 7, "disagree": 0}, "on_each_pair's_order": {"agree": 10, "disagree": 0, "too_close_to_tell": 11}, "mean_difference": -0.0457, "mean_absolute_difference_as_percent_of_the_mean_size": 10.1, "mean_absolute_difference_in_changes_between_members_as_percent_of_their_mean_size": 32.0}}}]}